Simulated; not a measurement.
{"material": "Pm-3m MgPd(110) on F-43m YNiBi(110)", "family": "metals on semiconductors and insulators", "design": {"substrate": "YNiBi", "film": "MgPd", "fit": 1}, "method": "One abrupt interface between two stoichiometric slabs in vacuum, at 0 K, with the film strained to the substrate. Indices are on the axes of each space group's standard setting. Each crystal was relaxed beforehand in r²SCAN+rVV10 in VASP. The learned potential PET-MAD ranked its faces and endings, and with D3 chose the arrangement, and but for magnetic metals and some other magnets set the film's thinning and inner displacements and each slab's far face, which DFT holds as they are. r²SCAN+rVV10 in our DFT code (PAW, 480 eV, dipole correction) relaxed up to 6 Å on each side of the interface, and the same atoms of each slab alone, for up to three pairs of endings. The values are those of the pair with the highest work of separation less the cost of its two cuts, which is the potential's less what the bare slabs gain in DFT. Band edges are those of the unstrained bulk crystals in HSE06, plus any spin–orbit shift from r²SCAN in VASP, lined up by the atoms' potentials in each slab's middle, and followed to the interface along any field there.", "check_against_measurements": {"summary": "The barriers were compared with published measurements on 249 pairs, whatever face was measured and with a pair's two barriers related by its measured gap, and were 0.45 eV off for electrons and 0.53 for holes (root mean square), with the largest misses on wide gaps. Their differences between two substrates under one metal beat predicting none, though for electrons only narrowly without the gaps of over 5 eV, but those between two metals on one substrate didn't: they were 0.44 eV off against 0.38, though 70% of those measured at 0.2 eV or more had the right sign. The works were compared with those of 62 pairs, mostly from liquid drops on ceramics or glass and then raised by 28% (the median by which the solid metals' calculated surface energies exceed their liquids' measured surface tensions), and were 0.76 J/m² too high on average, most of all on nitrides, SiC and diamond, and their differences were worse than predicting none (1.04 against 0.54 J/m²). The dipole is unchecked. Where two metals' barriers were calculated to differ by 0.65 eV or more, the measured difference was typically a third of that, so a ranking of metals is the calculation's, and may not hold in real contacts. The 25 electron barriers that were calculated at 0.6 eV or less, with 1.5 eV or more for holes, were 0.5 eV too low on average. About a fifth of the library was added after this comparison: most of its magnets, ordered alloys and semimetals, every crystal of over 24 atoms, and those with Pr, Nd or a noble gas. Eleven electron barriers with those metals, seven of them Cr's, were then 0.77 eV off, or 0.43 without Cr on BN, which was 2.2 eV too low. Three more were stopped unfinished.", "properties": {"electron barrier": {"bar": "missed, with an error in a change of substrate of 0.63 eV, against a bar of 0.40 and 1.31 for predicting no change", "least_change_taken_as_resolved": "0.65 eV"}, "hole barrier": {"bar": "missed, with an error in a change of substrate of 0.80 eV, against a bar of 0.40 and 1.71 for predicting no change", "least_change_taken_as_resolved": "0.8 eV"}}, "failed": {"a barrier's change between two metals on one substrate": "an error of 0.44 eV, against a bar of 0.40 and 0.38 for predicting no change", "work of separation": "an error in a change of 1.04 J/m², against a bar of 0.45 and 0.54 for predicting no change"}}, "known_limit": "Against measurements of liquid metals on crystals with a gap, this method's works of separation did worse than predicting no change. They are those of ideal, clean faces, and can be many times the measured ones, above all on diamond, SiC and nitrides. Our DFT code often warns that a k-mesh, which is shifted off Γ, lacks the crystal's symmetry. For 107 bulk crystals with that warning, the HSE06 gaps were within 0.1 eV of VASP's. Its effect on the slabs is untested.", "warnings": ["Spin–orbit coupling may close or invert YNiBi's gap, which these edges don't allow for, so they may be out by a few tenths of an eV.", "Nothing tests how far the two crystals would react in time, or whether this interface could be grown. Other faces, endings or oxygen contents can give very different values."], "substrate": {"formula": "YNiBi", "space_group": "F-43m", "lattice_lengths_A": [6.427, 6.427, 6.427], "face": "(110)", "cells_in_the_ending": 1, "outer_planes_before_relaxing": "YNiBi, YNiBi at 2.3 Å", "on_the_relaxed_bare_face": "each element's outermost atom lies at a depth of 0.0 Å for Bi, 0.2 Å for Y and 0.4 Å for Ni", "hse06_gap_eV": 0.22, "r2scan_rvv10_gap_without_spin_orbit_coupling_eV": 0.3, "spin_orbit_coupling_included": true, "bare_ionisation_energy_eV": 3.67, "bare_electron_affinity_eV": 3.45}, "film": {"formula": "MgPd", "space_group": "Pm-3m", "lattice_lengths_A": [3.142, 3.142, 3.142], "face": "(110)", "cells_in_the_ending": 1, "outer_planes_before_relaxing": "MgPd, MgPd at 2.2 Å", "on_the_relaxed_bare_face": "each element's outermost atom lies at a depth of 0.0 Å for Mg and 0.3 Å for Pd", "note": "The lattice lengths are the unstrained crystal's, and the bare levels the strained film's.", "bare_work_function_eV": 4.14}, "fit": "2 cells of MgPd(110) on 1 of YNiBi(110), with [1-10] along [1-10], in 29.2 Å² and 54 atoms; the film is strained by +2.3% and +2.3% in the plane and −1.7% along its normal", "values": {"electron_barrier_eV": 0.13, "hole_barrier_eV": 0.09, "work_of_separation_J_per_m2": 2.19, "shortest_distance_across_A": 2.68, "interface_dipole_eV": 0.56}, "standard_errors": {}, "definitions": {"electron_barrier_eV": "The substrate's conduction edge less the Fermi level.", "hole_barrier_eV": "The Fermi level less the substrate's valence edge.", "work_of_separation_J_per_m2": "The energy to part the interface into two relaxed slabs, with the film still strained.", "shortest_distance_across_A": "The shortest distance between an atom of the substrate and one of the film.", "interface_dipole_eV": "How far joining raises the film's levels against the substrate's, from where a common vacuum level puts them."}, "search": ["the learned potential PET-MAD, with D3's dispersion, relaxed 32 placings, and has a work of separation of 2.25 J/m² for this one", "YNiBi ends, before relaxing and in one cell of its face, in YNiBi, YNiBi at 2.3 Å", "MgPd ends, before relaxing and in one cell of its face, in MgPd, MgPd at 2.2 Å"], "other_endings": [], "bonding": "shortest distance across 2.68 Å (Mg–Ni, the film's atom first); contacts within 1.17 times their covalent radii and 0.7 Å of both atoms' shortest: Mg–Ni 6.8 per nm² at 2.68–2.77 Å, Pd–Bi 6.8 per nm² at 2.89–2.94 Å, Pd–Y 6.8 per nm² at 2.89–2.92 Å, Mg–Bi 6.8 per nm² at 3.18–3.19 Å, Mg–Y 6.8 per nm² at 3.29–3.30 Å", "structure": {"cell_A": [[4.545, 0.0, 0.0], [0.0, 6.427, 0.0], [0.0, 0.0, 48.0]], "symbols": "Y Ni Bi Y Ni Bi Y Ni Bi Y Ni Bi Y Ni Bi Y Ni Bi Y Ni Bi Y Ni Bi Y Ni Bi Y Ni Bi Mg Pd Mg Pd Mg Pd Mg Pd Mg Pd Mg Pd Mg Pd Mg Pd Mg Pd Mg Pd Mg Pd Mg Pd", "substrate_atoms": 30, "positions_from_the_learned_potential_A": [[2.27, 3.21, 7.24], [4.54, 1.53, 7.4], [2.27, 0.04, 7.07], [4.54, 6.43, 9.46], [2.27, 4.82, 9.45], [4.54, 3.23, 9.48], [2.27, 3.21, 11.76], [0.0, 1.61, 11.76], [2.27, 0.0, 11.76], [0.0, 0.0, 14.03], [2.27, 4.82, 14.03], [0.0, 3.21, 14.03], [2.27, 3.21, 16.3], [0.0, 1.61, 16.3], [2.27, 0.0, 16.3], [0.0, 0.0, 18.57], [2.27, 4.82, 18.57], [0.0, 3.21, 18.57], [2.27, 3.21, 20.85], [0.0, 1.61, 20.85], [2.27, 0.0, 20.85], [0.0, 6.42, 23.11], [2.27, 4.82, 23.12], [0.0, 3.22, 23.11], [2.28, 3.23, 25.41], [0.01, 1.6, 25.33], [2.28, 6.43, 25.39], [0.01, 6.42, 27.61], [2.28, 4.8, 27.77], [0.01, 3.2, 27.68], [0.03, 3.21, 40.93], [2.3, 4.82, 40.72], [2.31, 3.21, 38.66], [0.03, 4.82, 38.7], [0.04, 3.21, 36.52], [2.31, 4.82, 36.52], [2.31, 3.21, 34.35], [0.03, 4.82, 34.36], [0.03, 3.22, 32.2], [2.3, 4.79, 32.18], [2.29, 3.19, 29.92], [0.02, 4.89, 30.07], [0.03, 0.0, 40.93], [2.3, 1.61, 40.72], [2.31, 6.43, 38.66], [0.03, 1.6, 38.7], [0.04, 6.43, 36.52], [2.31, 1.6, 36.52], [2.31, 6.43, 34.34], [0.04, 1.61, 34.36], [0.03, 0.01, 32.22], [2.3, 1.64, 32.17], [2.29, 6.42, 30.03], [0.01, 1.59, 30.06]], "relaxed_positions_A": [[2.27, 3.21, 7.24], [4.54, 1.53, 7.4], [2.27, 0.04, 7.07], [4.54, 6.43, 9.46], [2.27, 4.82, 9.45], [4.54, 3.23, 9.48], [2.27, 3.21, 11.76], [0.0, 1.61, 11.76], [2.27, 0.0, 11.76], [0.0, 0.0, 14.03], [2.27, 4.82, 14.03], [0.0, 3.21, 14.03], [2.27, 3.21, 16.3], [0.0, 1.61, 16.3], [2.27, 0.0, 16.3], [0.0, 0.0, 18.57], [2.27, 4.82, 18.57], [0.0, 3.21, 18.57], [2.27, 3.21, 20.85], [0.0, 1.61, 20.85], [2.27, 0.0, 20.85], [0.0, 6.42, 23.11], [2.27, 4.82, 23.12], [0.0, 3.21, 23.12], [2.28, 3.22, 25.4], [0.0, 1.59, 25.34], [2.28, 6.43, 25.39], [0.0, 6.43, 27.62], [2.27, 4.83, 27.75], [0.0, 3.2, 27.65], [0.02, 3.22, 40.96], [2.29, 4.83, 40.75], [2.3, 3.22, 38.7], [0.02, 4.83, 38.73], [0.03, 3.22, 36.55], [2.3, 4.83, 36.55], [2.3, 3.22, 34.38], [0.03, 4.83, 34.38], [0.02, 3.22, 32.21], [2.29, 4.78, 32.18], [2.28, 3.2, 29.89], [0.01, 4.88, 30.06], [0.02, 0.01, 40.96], [2.29, 1.62, 40.75], [2.3, 6.44, 38.7], [0.02, 1.62, 38.73], [0.03, 6.44, 36.55], [2.3, 1.62, 36.55], [2.3, 6.44, 34.35], [0.03, 1.62, 34.39], [0.02, 0.02, 32.21], [2.29, 1.66, 32.17], [2.28, 6.42, 30.01], [0.01, 1.61, 30.06]], "largest_force_eV_per_A": 0.012}, "run_times": ["structure search with the learned potential PET-MAD and D3 (54 atoms): 95 s on 16 vCPUs (AMD EPYC).", "r²SCAN+rVV10 potentials and edges of a bulk crystal in our DFT code (3 atoms): 10 s on 16 vCPUs (AMD EPYC).", "HSE06 band edges of a bulk crystal in our DFT code (3 atoms): 12 s on 16 vCPUs (AMD EPYC).", "r²SCAN+rVV10 relaxation of a slab in our DFT code, 3 runs (24 to 54 atoms): 46 to 153 s each on 16 vCPUs (AMD EPYC).", "r²SCAN+rVV10 single point of a slab in our DFT code, 3 runs (24 to 54 atoms): 34 to 184 s each on 16 vCPUs (AMD EPYC)."]}